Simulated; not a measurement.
{"property": "wetting of a surface by a metal: the energies of its first pseudomorphic layers", "metal": "Os", "substrate": "Au(100)", "series": ["Whole layers on Au(100), by the metal", "Whole layers of Os, by the substrate"], "slab": "The slab was cut from the bulk crystal, and its lowest 2 atoms are held. Its cell has 9 atoms.", "method": "Plane-wave PAW DFT, with a dipole correction, a 17×17 k-mesh and 0.15 eV of Gaussian smearing, from which the energies are extrapolated to none. r²SCAN+rVV10 (cutoff 570 eV) chose the structures. PBEsol (420 eV), rev-vdW-DF2 (420 eV) and RPBE (420 eV) relaxed those again wherever they give a value, with no wider search. Each of these has its own lattice constant. In the DFT code each final energy had a search for lower electronic states with collinear spins, which doesn't try every magnetic order. There is no spin–orbit, zero-point or thermal term, and no vibrations were calculated. The free atom is in each method's lowest state, which needn't be the real atom's.", "search": "Each layer has one atom in the face's smallest cell. It was relaxed from each deep hollow of the best stack so far. Each method then relaxed the best again from a shifted start with no symmetry, while the other places may be saddles. The buried layer began as the first, with its atom and the substrate's top one swapped. The face's smallest cell allows nothing with a longer period, such as a slightly denser or looser layer, a dislocation, a ripple, or an alloy or antiferromagnetic order within a layer, any of which could lie lower. The clean face is unreconstructed too, which favours wetting where the real one reconstructs.", "definitions": "A layer's energy is the best stack's with it less the best without it, for each atom, over the unstrained bulk metal. If the first is negative, a whole layer is lower than large islands on this bare surface, so the metal wets it in equilibrium. If it's positive, this pseudomorphic layer alone doesn't wet.", "known_errors": "This method missed our own mark against measurements. In r²SCAN+rVV10 the first layer's sign gave the observed growth in 29 of 35 pairs, and wrongly said 'wets' in 1 and 'does not wet' in 5, while guessing that metals alone are wetted gets 29. Most of the latter misses are cobalt's. Real growth needn't be in equilibrium, and no nitride or carbide was among those pairs. On twelve of their own faces, metals' layers, which should be zero, were within 0.04 eV of it (about 1% of their cohesive energies). The smallest cell can hold a layer that isn't stable. Growing a stack layer by layer can miss a lower one. ", "layers'_energies_over_the_bulk_metal_eV": {"layer 1": {"r²SCAN+rVV10": 2.88, "PBEsol": 2.94, "rev-vdW-DF2": 2.92, "RPBE": 2.95}, "layer 2": {"r²SCAN+rVV10": -0.61, "PBEsol": -0.78, "rev-vdW-DF2": -0.76, "RPBE": -0.73}, "layer 3": {"r²SCAN+rVV10": 1.09, "PBEsol": 1.04, "rev-vdW-DF2": 1.07, "RPBE": 1.15}}, "agreement_on_the_sign": {"layer 1": "all 4 methods agree", "layer 2": "all 4 methods agree", "layer 3": "all 4 methods agree"}, "first_layer's_change_of_the_surface_energy_J_per_m2": {"r²SCAN+rVV10": 5.49, "PBEsol": 5.66, "rev-vdW-DF2": 5.47, "RPBE": 5.36}, "first_layer's_binding_against_free_atoms_eV": {"r²SCAN+rVV10": 5.68, "PBEsol": 6.52, "rev-vdW-DF2": 5.79, "RPBE": 4.65}, "first_layer_buried_under_the_substrate's_top_layer_over_lying_on_it_eV": {"r²SCAN+rVV10": -0.86, "PBEsol": -1.06, "rev-vdW-DF2": -0.99, "RPBE": -0.98}, "free_atom's_unpaired_electrons": {"r²SCAN+rVV10": 4.0, "PBEsol": 4.0, "rev-vdW-DF2": 4.0, "RPBE": 4.0}, "bulk_metal_cohesive_energy_eV": {"r²SCAN+rVV10": 8.56, "PBEsol": 9.46, "rev-vdW-DF2": 8.71, "RPBE": 7.59}, "in_r²SCAN+rVV10": {"surface_cell_ang": [[2.9, 0.0], [0.0, 2.9]], "bulk_metal": "hcp, with a = 2.731 Å and c = 4.309 Å", "principal_strains_of_the_layers_percent": {"against bcc (100) at the same volume per atom": [-4.3, -4.3]}, "clean_slab": {"work_function_eV": 5.17}, "with 1 layer": {"neighbours_beneath_from_the_first_layer_up": ["4 Au at 2.79 Å, and straight above Au at a depth of 3.96 Å"], "bader_charges_from_the_first_layer_up_e": [0.13], "Hirshfeld_moments_from_the_first_layer_up_muB": [2.07], "top_layer's_d_band_centre_within_-10_to_8_eV_of_the_Fermi_level_eV": -1.1, "work_function_eV": 5.16, "atoms_ang": ["Au 0.000 0.000 2.000", "Au 1.450 1.450 4.050", "Au 0.000 0.000 6.100", "Au 1.450 1.450 8.156", "Au 0.000 0.000 10.210", "Au 1.450 1.450 12.266", "Au 0.000 0.000 14.319", "Au 1.450 1.450 16.378", "Au 0.000 0.000 18.447", "Os 1.450 1.450 20.341"]}, "with 2 layers": {"neighbours_beneath_from_the_first_layer_up": ["4 Au at 2.92 Å, and straight above Au at a depth of 4.14 Å", "4 Os at 2.53 Å, and straight above Au at a depth of 3.56 Å"], "bader_charges_from_the_first_layer_up_e": [0.18, -0.02], "Hirshfeld_moments_from_the_first_layer_up_muB": [0.17, 0.42], "top_layer's_d_band_centre_within_-10_to_8_eV_of_the_Fermi_level_eV": -1.69, "work_function_eV": 5.27, "atoms_ang": ["Au 0.000 0.000 2.000", "Au 1.450 1.450 4.050", "Au 0.000 0.000 6.101", "Au 1.450 1.450 8.156", "Au 0.000 0.000 10.211", "Au 1.450 1.450 12.264", "Au 0.000 0.000 14.317", "Au 1.450 1.450 16.371", "Au 0.000 0.000 18.436", "Os 1.450 1.450 20.515", "Os 2.900 2.900 21.994"]}, "with 3 layers": {"neighbours_beneath_from_the_first_layer_up": ["4 Au at 2.84 Å, and straight above Au at a depth of 4.02 Å", "4 Os at 2.68 Å, and straight above Au at a depth of 3.70 Å", "4 Os at 2.65 Å, and straight above Os at a depth of 3.40 Å"], "bader_charges_from_the_first_layer_up_e": [0.1, 0.11, -0.06], "Hirshfeld_moments_from_the_first_layer_up_muB": [-0.05, 0.01, 0.87], "top_layer's_d_band_centre_within_-10_to_8_eV_of_the_Fermi_level_eV": -1.31, "work_function_eV": 5.17, "atoms_ang": ["Au 0.000 0.000 2.000", "Au 1.450 1.450 4.050", "Au 0.000 0.000 6.099", "Au 1.450 1.450 8.153", "Au 0.000 0.000 10.206", "Au 1.450 1.450 12.259", "Au 0.000 0.000 14.312", "Au 1.450 1.450 16.362", "Au 0.000 0.000 18.412", "Os 1.450 1.450 20.379", "Os 2.900 2.900 22.108", "Os 4.350 4.350 23.781"]}, "with the buried layer": {"top_atoms_ang": ["Au 0.000 0.000 14.312", "Au 1.450 1.450 16.366", "Os 0.000 0.000 18.265", "Au 1.450 1.450 20.104"]}}, "run_times": ["r²SCAN+rVV10 relaxation of a bulk metal in the DFT code, 2 runs (1 to 2 atoms): 8 to 18 s each on 8 vCPUs (AMD EPYC).", "r²SCAN+rVV10 relaxation of a clean slab (9 atoms): 78 s on 16 vCPUs (AMD EPYC).", "r²SCAN+rVV10 relaxation of whole layers, with the search for lower states, in the DFT code, 4 runs (10 to 12 atoms): 451 to 843 s each on 8 vCPUs (AMD EPYC).", "r²SCAN+rVV10 relaxation of whole layers from a shifted start, with no symmetry, in the DFT code, 8 runs (10 to 12 atoms): 298 to 977 s each on 8 vCPUs (AMD EPYC).", "PBEsol relaxation of a bulk metal in the DFT code, 2 runs (1 to 2 atoms): 7 to 9 s each on 8 vCPUs (AMD EPYC).", "PBEsol relaxation of a clean slab (9 atoms): 11 s on 16 vCPUs (AMD EPYC).", "PBEsol relaxation of whole layers, with the search for lower states, in the DFT code, 4 runs (10 to 12 atoms): 110 to 322 s each on 8 vCPUs (AMD EPYC, Intel Xeon).", "PBEsol relaxation of whole layers from a shifted start, with no symmetry, in the DFT code, 4 runs (10 to 12 atoms): 78 to 202 s each on 8 vCPUs (AMD EPYC).", "rev-vdW-DF2 relaxation of a bulk metal in the DFT code, 2 runs (1 to 2 atoms): 7 to 17 s each on 8 vCPUs (AMD EPYC).", "rev-vdW-DF2 relaxation of a clean slab (9 atoms): 9 s on 16 vCPUs (AMD EPYC).", "rev-vdW-DF2 relaxation of whole layers, with the search for lower states, in the DFT code, 4 runs (10 to 12 atoms): 113 to 224 s each on 8 vCPUs (AMD EPYC).", "rev-vdW-DF2 relaxation of whole layers from a shifted start, with no symmetry, in the DFT code, 4 runs (10 to 12 atoms): 79 to 176 s each on 8 vCPUs (AMD EPYC).", "RPBE relaxation of a bulk metal in the DFT code, 2 runs (1 to 2 atoms): 7 to 9 s each on 8 vCPUs (AMD EPYC).", "RPBE relaxation of a clean slab (9 atoms): 8 s on 16 vCPUs (AMD EPYC).", "RPBE relaxation of whole layers, with the search for lower states, in the DFT code, 4 runs (10 to 12 atoms): 133 to 192 s each on 8 vCPUs (AMD EPYC).", "RPBE relaxation of whole layers from a shifted start, with no symmetry, in the DFT code, 4 runs (10 to 12 atoms): 128 to 385 s each on 8 vCPUs (AMD EPYC).", "r²SCAN+rVV10 single point of a clean slab, with the search for lower states, in the DFT code (9 atoms): 104 s on 16 vCPUs (AMD EPYC).", "r²SCAN+rVV10 states of a free atom in the DFT code (1 atoms): 363 s on 8 vCPUs (AMD EPYC).", "PBEsol single point of a clean slab, with the search for lower states, in the DFT code (9 atoms): 38 s on 16 vCPUs (AMD EPYC).", "PBEsol states of a free atom in the DFT code (1 atoms): 23 s on 8 vCPUs (AMD EPYC).", "rev-vdW-DF2 single point of a clean slab, with the search for lower states, in the DFT code (9 atoms): 39 s on 16 vCPUs (AMD EPYC).", "rev-vdW-DF2 states of a free atom in the DFT code (1 atoms): 43 s on 8 vCPUs (AMD EPYC).", "RPBE single point of a clean slab, with the search for lower states, in the DFT code (9 atoms): 40 s on 16 vCPUs (AMD EPYC).", "RPBE states of a free atom in the DFT code (1 atoms): 55 s on 8 vCPUs (AMD EPYC)."]}